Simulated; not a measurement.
{"reaction": "Ta((CH3)3CN)(N(CH3)2)3 + HCOOH → Ta((CH3)3CN)(N(CH3)2)2(HCOO) + HN(CH3)2", "what": "Protolysis in the gas: the HCOO of HCOOH takes the place of N(CH3)2 on Ta, and that leaves with its H.", "abbreviations": {"(CH3)3CN": "tert-butylimido, bound by N", "HCOO": "formate"}, "about": "One reaction of two uncharged molecules in the gas. The first is a precursor for atomic layer or chemical vapour deposition, a fragment of one or the product of its earlier exchanges, and the other a co-reactant, etchant, by-product or radical that it may meet. Such reactions run where doses overlap, and are only analogues of those on a surface. The reaction was listed by rule, so the same pair may react faster in another way, and its molecules may never have been made. Each is taken as a monomer, though some, such as BH3 and many of Al's, dimerise. Formulas show which atoms are joined, and no multiple bonds.", "method": {"program": "PySCF 2.15.1, in Gaussian basis sets with density fitting. Elements beyond Kr have scalar-relativistic core potentials, and lighter ones no relativity.", "search": "The learned potential OrbMol-v2 searched each molecule's shapes, conformers and spins. It sought the path from random guesses with the bonds half made, and by drawing the free molecules together, and followed each saddle down on both sides. Isomers of one complex are taken to interconvert freely.", "structures": "The lowest few forms of each molecule and the lowest path's saddles were relaxed in ωB97X-D3(BJ), in def2-TZVP with def2-SVP on C and H. So were that path's intermediates, and the reactants' complex and the deepest one where the potential binds them by over 34 kJ/mol, in one whole spin. That functional also gave the harmonic vibrations (by finite differences), the dipoles, the Mayer bond orders and the Hirshfeld charges, whose free atoms are spherical, spin-restricted Hartree–Fock ones.", "energies": "Single points on those structures in def2-TZVPD, with no counterpoise correction. ωB97M-V is the main method, and each molecule has the spin that is lowest in it. Open shells are unrestricted, and so is a singlet saddle, pair's complex or molecule with a partly filled d shell, where ωB97X-D3(BJ) finds that lower. Those states were tested for stability only in that functional, from which the others start. The d⁰ molecules of Cr, Ru and Os were tested too, unless a doubt says otherwise, but are taken as open shells only where all four functionals prefer that by 8 kJ/mol or more, since exact exchange favours it. Other singlet molecules are restricted and untested. r²SCAN has no exact exchange, and usually puts barriers too low. Spin–orbit coupling is left out, but for the levels of free O, OH and halogen atoms, which are from separate first-order PBE0 runs in our DFT code.", "thermal_terms": "Ideal gases at 1 bar, of rigid rotors with unscaled harmonic vibrations, each in one conformer. The entropy of modes under about 100 cm⁻¹ is damped by Grimme's formula. All the methods share these terms.", "rates": "Transition-state theory from the free reactants over each saddle, with Eckart's tunnelling. That is in series with their meeting, as hard spheres 5 Å across, and with the products' parting, by detailed balance with such a meeting (or for a single product, with its falling apart at kT/h). They're forward rates, in the limit of high pressure, with any complex in a steady state. An error of 10 kJ/mol changes one eightfold at 300 °C. The shared entropies' error can be tenfold too, and isn't in the spread."}, "known_errors": ["Against measurements on small molecules, ωB97M-V missed three of our five marks. Its reaction enthalpies are off by 7 kJ/mol on average (8%) in 27 cases with no transition metal, which passed, and by 20 (24%) in 14 with one, which missed. Its 16 rates of abstraction are off threefold on average, which passed. Its 12 other rates are off twentyfold, and their changes between like cases by 106%, which missed. The worst are its only two of transition metals: Ti(NMe2)4 with NH3 is ten million times too slow, for no known reason, and Fe(CO)4 with H2, which changes spin, 20,000 times too fast. Its 20 activation energies are off by 7 kJ/mol (42%), which missed. In that order CCSD(T), which lacks that Ti case, is off by 6%, 16%, elevenfold, eightfold and 21%. Four more cases have no calculated rate. Nearly all the rates are of silanes and germanes, and none is of Mo, W, Ru, Rh or Ir, nor of an exchange between centres, a silylation, an addition to an oxo or a transfer of O.", "In 47 random cases with a rate, most of them small, a separate search from other random starts gave one over ten times higher in 1 (2%), by 300,000 times, and over ten times lower in 2.", "DFT refines only the potential's lowest saddle for a stage, unless that fails. "], "molecules": {"Ta((CH3)3CN)(N(CH3)2)3": {"spin": "singlet", "reacting_bonds": ["Ta–N 2.00 Å, order 1.06"], "charges_e": ["Ta +0.67"], "dipole_D": 1.52, "symmetry_number": 3}, "HCOOH": {"spin": "singlet", "reacting_bonds": ["H–O 0.97 Å, order 0.95"], "dipole_D": 1.52, "symmetry_number": 1}, "Ta((CH3)3CN)(N(CH3)2)2(HCOO)": {"spin": "singlet", "reacting_bonds": ["Ta–O 2.15 Å, order 0.58; summed over that group's 2 donor atoms, 0.88"], "charges_e": ["Ta +0.69"], "dipole_D": 0.63, "symmetry_number": 1}, "HN(CH3)2": {"spin": "singlet", "reacting_bonds": ["H–N 1.01 Å, order 0.98"], "dipole_D": 1.07, "symmetry_number": 1}}, "reaction_enthalpy_at_298_K_kJ_mol": {"ωB97M-V": -83.8, "PW6B95-D3(BJ)": -82.5, "PBE0-D3(BJ)": -76.0, "r²SCAN-D4": -84.5, "range": "8.5 kJ/mol, 10% of their mean size", "signs": "agree"}, "of_which_zero_point_kJ_mol": 5.1, "reaction_entropy_at_298_K_J_mol_K": -2.8, "ωB97M-V_reaction_free_energy_at_1_bar_kJ_mol": {"100 °C": -83.0, "200 °C": -83.1, "300 °C": -83.2, "400 °C": -83.3}, "paths": [{"whole_spin": "singlet", "tries": 88, "path": "The lowest found. A lower one may exist.", "stages": [{"no_barrier": "On the potential the free reactants can fall together into the products' complex with no barrier. ωB97X-D3(BJ) single points at 19 places on that approach, from +10 to -145 kJ/mol over those molecules in their lowest spins, show none over 4 kJ/mol, though one between two of them wouldn't show, and that functional and basis tend to bind more than ωB97M-V does."}], "lowest_complexes_found": [{"what": "the products' complex", "enthalpy_over_the_free_reactants_at_298_K_kJ_mol": {"ωB97M-V": -164.2, "PW6B95-D3(BJ)": -158.6, "PBE0-D3(BJ)": -149.0, "r²SCAN-D4": -159.6, "range": "15.2 kJ/mol, 10% of their mean size", "signs": "agree"}, "entropy_at_298_K_J_mol_K": -189.0, "parting": ["Ta–N 2.40 Å, order 0.35", "H–O 2.47 Å, order 0.00"], "forming": ["Ta–O 2.26 Å, order 0.45; summed over that group's 2 donor atoms, 0.78", "H–N 1.02 Å, order 0.94"], "charge_on_the_first_reactants_atoms_e": 0.13}, {"what": "the reactants' complex", "enthalpy_over_the_free_reactants_at_298_K_kJ_mol": {"ωB97M-V": -42.8, "PW6B95-D3(BJ)": -38.0, "PBE0-D3(BJ)": -47.7, "r²SCAN-D4": -49.5, "range": "11.5 kJ/mol, 26% of their mean size", "signs": "agree"}, "entropy_at_298_K_J_mol_K": -158.4, "parting": ["Ta–N 2.08 Å, order 0.77", "H–O 1.04 Å, order 0.79"], "forming": ["Ta–O 3.93 Å, order 0.00; summed over that group's 2 donor atoms, 0.02", "H–N 1.62 Å, order 0.18"], "charge_on_the_first_reactants_atoms_e": 0.13}]}], "rates": {"no_saddle": "The methods enter only by the reaction's free energy, so their agreement says nothing of the rate's error.", "°C": [100, 200, 300, 400], "log10_rate_constant_cm3_per_molecule_and_s": {"hard spheres": [-9.5, -9.4, -9.4, -9.3]}, "ωB97M-V_log10_chance_per_collision": [0.0, 0.0, 0.0, 0.0], "ωB97M-V_limited_at_300_°C_by": "the reactants' meeting, so this is only a ceiling, and the need to line up can make the real rate far lower"}, "run_times": ["search over shapes, conformers and spins, with the learned potential OrbMol-v2, 2 runs (37 to 42 atoms): 234 to 236 s each on 16 vCPUs (AMD EPYC).", "ωB97X-D3(BJ) relaxations and vibrations, and single points in four functionals, in PySCF, 2 runs (37 to 42 atoms): 4,245 to 6,239 s each on 32 vCPUs (AMD EPYC).", "search over shapes, conformers and spins, with the learned potential OrbMol-v2, 2 runs (5 to 10 atoms): 21 to 25 s each on 4 vCPUs (AMD EPYC).", "ωB97X-D3(BJ) relaxations and vibrations, and single points in four functionals, in PySCF, 2 runs (5 to 10 atoms): 63 to 95 s each on 4 vCPUs (AMD EPYC).", "search for a reaction's path, with the learned potential OrbMol-v2 (47 atoms): 4,125 s on 16 vCPUs (AMD EPYC).", "ωB97X-D3(BJ) single points along a path, in PySCF (47 atoms): 1,714 s on 32 vCPUs (AMD EPYC).", "ωB97X-D3(BJ) relaxation of a complex, its vibrations, and single points in four functionals, in PySCF, 2 runs (47 atoms): 11,927 to 13,769 s each on 32 vCPUs (AMD EPYC)."]}